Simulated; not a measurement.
{"series": "Adsorption of the compounds SiX4 on Ge(100)-(2×1), with one OH and one H on each dimer, and every OH on the same side of the row", "what_changes": "the ligands", "about": "These values are gathered from the members' own records, and the series may have further members that aren't given here. A pair of members is compared in the methods that have both. The methods disagree on it if two put it in opposite orders, each by more than any stated margin, and it's otherwise too close to tell if one is within that margin. Signs are counted likewise. A percentage is null where the mean size is within the margin. Agreement between methods doesn't show that they're right.", "quantities": [{"quantity": "adsorption energy, in eV", "methods_and_checks": ["Plane-wave PAW DFT, with one adsorbate in a periodic slab's cell. A learned potential proposed the poses, r²SCAN+rVV10 relaxed the best, and the other functionals took its lowest structure, which they relaxed again on metals and left as it was elsewhere, so another form may be lower in them. Each value is for the lowest structure found in which the adsorbate stays whole, counted from the clean slab and the free adsorbate, and is negative for binding. A member that reacted in every start, or in effect in its lowest structure, is missing. Reactions weren't searched for and no barrier was calculated, so a member with no remark on a lower product may be only metastable too. Members can also differ in their cell, as each one's coverage shows, and unlike surfaces in their slab's thickness and in how fully they're ended."], "members": [{"member": "SiH4", "note": "0.8 per nm²; no bond to the surface; its class is unchecked against measurements", "r²SCAN+rVV10": -0.31, "rev-vdW-DF2": -0.28, "RPBE-D3": -0.26, "HSE06-D3": -0.37, "ωB97M-V": -0.35}, {"member": "SiF4", "note": "0.8 per nm²; Si bonded to the surface's O at 1.88 Å, hydrogen-bonded; its class is unchecked against measurements", "r²SCAN+rVV10": -0.69, "rev-vdW-DF2": -0.54, "RPBE-D3": -0.31, "HSE06-D3": -0.59, "ωB97M-V": -0.68}, {"member": "SiCl4", "note": "0.8 per nm²; Si bonded to the surface's O at 1.72 Å, hydrogen-bonded; the search also met a lower product of a reaction, at -1.51 eV in r²SCAN+rVV10; its class is unchecked against measurements", "r²SCAN+rVV10": -0.51, "rev-vdW-DF2": -0.49, "RPBE-D3": -0.21, "HSE06-D3": -0.6, "ωB97M-V": -0.59}, {"member": "SiMe4", "note": "0.8 per nm²; no bond to the surface; its class is unchecked against measurements", "r²SCAN+rVV10": -0.38, "rev-vdW-DF2": -0.34, "RPBE-D3": -0.4, "HSE06-D3": -0.45, "ωB97M-V": -0.41}, {"member": "Si(OEt)4", "note": "0.8 per nm²; hydrogen-bonded; its class is unchecked against measurements", "r²SCAN+rVV10": -1.04, "rev-vdW-DF2": -0.97, "RPBE-D3": -0.92, "HSE06-D3": -1.08, "ωB97M-V": -1.07}], "agreement": {"margin": 0.05, "all methods": {"on_each_member's_sign": {"agree": 5, "disagree": 0}, "on_each_pair's_order": {"agree": 5, "disagree": 2, "too_close_to_tell": 3}}, "rev-vdW-DF2 against r²SCAN+rVV10": {"on_each_member's_sign": {"agree": 5, "disagree": 0}, "on_each_pair's_order": {"agree": 9, "disagree": 0, "too_close_to_tell": 1}, "mean_difference": 0.062, "mean_absolute_difference_as_percent_of_the_mean_size": 10.6, "mean_absolute_difference_in_changes_between_members_as_percent_of_their_mean_size": 16.9}, "RPBE-D3 against r²SCAN+rVV10": {"on_each_member's_sign": {"agree": 5, "disagree": 0}, "on_each_pair's_order": {"agree": 6, "disagree": 2, "too_close_to_tell": 2}, "mean_difference": 0.166, "mean_absolute_difference_as_percent_of_the_mean_size": 29.7, "mean_absolute_difference_in_changes_between_members_as_percent_of_their_mean_size": 59.3}, "HSE06-D3 against r²SCAN+rVV10": {"on_each_member's_sign": {"agree": 5, "disagree": 0}, "on_each_pair's_order": {"agree": 9, "disagree": 0, "too_close_to_tell": 1}, "mean_difference": -0.032, "mean_absolute_difference_as_percent_of_the_mean_size": 12.3, "mean_absolute_difference_in_changes_between_members_as_percent_of_their_mean_size": 23.2}, "ωB97M-V against r²SCAN+rVV10": {"on_each_member's_sign": {"agree": 5, "disagree": 0}, "on_each_pair's_order": {"agree": 10, "disagree": 0}, "mean_difference": -0.034, "mean_absolute_difference_as_percent_of_the_mean_size": 6.5, "mean_absolute_difference_in_changes_between_members_as_percent_of_their_mean_size": 10.7}}}]}